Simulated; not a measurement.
{"formula": "Ba7Zr(BO3)6", "space_group": "R-3", "property": "effective masses", "method": {"name": "r²SCAN without spin–orbit coupling or phonons, as the bare bands' conductivity masses, averaged over each edge's carriers at 300 K", "program": "The DFT code and BoltzTraP2 26.3.1"}, "notes": ["A carrier's mass is the harmonic mean over directions.", "The distance to the next band is the least at one k-point, among the states within 0.1 eV of the edge.", "A density-of-states mass gives the effective density of states at 300 K, and can lie under the conductivity mass where a band isn't parabolic.", "Coordinates of k are in the reciprocal axes of the conventional cell.", "The remaining notes are on the crystal's structure and ground state.", "The gap in r²SCAN is typically 20 to 30% too narrow, by our tests."], "caution": "Some of these results are doubtful; see the notes after them.", "structure": {"cell": {"a": 13.146, "c": 9.697}, "sites": [["Ba", "3a", 0, 0, 0], ["Ba", "18f", 0.0396, 0.4667, 0.309], ["Zr", "3b", 0, 0, 0.5], ["B", "18f", 0.0583, 0.1952, 0.248], ["O", "18f", -0.0032, 0.7459, 0.7961], ["O", "18f", 0.0382, 0.1495, 0.3839], ["O", "18f", 0.0443, 0.8656, 0.1677]], "relaxed_in": "r²SCAN", "starting_structure": "a guess, made by putting other elements into another crystal's structure, and relaxing or resizing it with learned potentials"}, "values": {"electron_mass_mₑ": 4.5, "electron_masses_by_direction_mₑ": {"in the ab plane": 4.7, "along c": 4.1}, "electron_density_of_states_mass_mₑ": 2.8, "effective_density_of_conduction_states_at_300_K_per_cm3": 1.2e+20, "conduction_bottom_at": "Γ", "distance_to_the_next_conduction_band_eV": 0.03, "hole_mass_mₑ": 7.3, "hole_masses_by_direction_mₑ": {"in the ab plane": 9.0, "along c": 5.3}, "hole_density_of_states_mass_mₑ": 14, "effective_density_of_valence_states_at_300_K_per_cm3": 1.3e+21, "valence_top_at": "near k = (0.13, 0.5, 0.16)", "distance_to_the_next_valence_band_eV": 0.0}, "ground_state": {"method": "r²SCAN", "program": "dft", "energy_above_hull_meV_per_atom": 0, "magnetic_order": "none"}, "notes_on_the_results": {"on_the_method": {"known_error": "We have no test on bands as narrow as its electrons' and holes', whose masses depend strongly on the functional, and whose real carriers often hop as small polarons."}}, "run_times": {"this_property": ["r²SCAN single point with band energies, 5 runs (32 atoms, 3×3×3 k-mesh): from 10 s (bands at 23 k-points) to 62 s (bands at 320 k-points) on 16 vCPUs (AMD EPYC), summing to 3.0 min.", "r²SCAN single point with band energies (32 atoms, 3×3×3 k-mesh, bands at 1 k-point): 13 s on 4 vCPUs (AMD EPYC).", "BoltzTraP2, band interpolation and Boltzmann transport (32 atoms, 9 bands, 278 irreducible k-points): 6 s on 4 vCPUs (AMD EPYC).", "Together these used 49 vCPU-minutes."]}}